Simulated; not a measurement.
{"formula": "Ba5Ga3", "space_group": "I4/mcm", "property": "Bader charges", "method": {"name": "r²SCAN, with Bader's analysis of the density", "program": "our DFT code", "known_error": "In our tests on over 100 crystals, our DFT code's and VASP's mean charges of an element differed by 0.01 e in the median, and by about 0.3 e at most, in perchlorates, where our DFT code's match a calculation with all the electrons."}, "notes": ["Sites are numbered by element in the order of the structure's list, and are given only where an element's atoms differ by 0.05 e or more.", "A Bader charge is not an oxidation state: in a salt it's usually smaller, and in an alloy it also counts how the atoms share the space.", "Our own script averages the atoms' charges, and gives any maximum of the density on a bond between two like atoms of a non-metal or metalloid to those atoms.", "Electrons between the atoms, as in an electride, count as an atom's unless the density has a maximum there."], "caution": "The crystal's structure or ground state is in some doubt; see the notes after the results.", "structure": {"cell": {"a": 8.66, "c": 17.319}, "sites": [["Ba", "4c", 0, 0, 0], ["Ba", "16l", 0.1846, 0.6846, 0.1446], ["Ga", "4a", 0, 0, 0.25], ["Ga", "8h", 0.4001, 0.9001, 0]], "relaxed_in": "r²SCAN", "starting_structure": "a guess, made by putting other elements into another crystal's structure, and relaxing or resizing it with learned potentials"}, "values": {"mean_charges_e": {"Ba": 0.98, "Ga": -1.63}, "charges_of_unlike_sites_e": {"Ga1": -2.11, "Ga2": -1.38}, "mean_basin_volumes_Å3": {"Ba": 36.8, "Ga": 47.0}}, "ground_state": {"method": "r²SCAN", "program": "our DFT code", "energy_above_hull_meV_per_atom": 24, "magnetic_order": "ferromagnetic"}, "notes_on_the_results": {"notes": ["The remaining notes are on the crystal's structure and ground state.", "DFT often gives a metal weak moments that the real one lacks, so this one's may not be real."]}, "run_times": {"this_property": ["Our DFT code, r²SCAN single point with Bader charges (16 atoms, 128 k-points, spin-polarised): 96 s on 16 vCPUs (AMD EPYC)."]}}